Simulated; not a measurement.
{"property": "wetting of a surface by a metal: the energies of its first pseudomorphic layers", "metal": "Ru", "substrate": "Os(0001)", "series": ["Whole layers on Os(0001), by the metal", "Whole layers of Ru, by the substrate"], "slab": "The slab was cut from the bulk crystal, and its lowest 2 atoms are held. Its cell has 8 atoms.", "method": "Plane-wave PAW DFT, with a dipole correction, a 17×17 k-mesh and 0.15 eV of Gaussian smearing, from which the energies are extrapolated to none. r²SCAN+rVV10 (cutoff 570 eV) chose the structures. PBEsol (420 eV), rev-vdW-DF2 (420 eV) and RPBE (420 eV) relaxed those again wherever they give a value, with no wider search. Each of these has its own lattice constant, with r²SCAN+rVV10's c/a. In the DFT code each final energy had a search for lower electronic states with collinear spins, which doesn't try every magnetic order. There is no spin–orbit, zero-point or thermal term, and no vibrations were calculated. The free atom is in each method's lowest state, which needn't be the real atom's.", "search": "Each layer has one atom in the face's smallest cell. It was relaxed from each deep hollow of the best stack so far. Each method then relaxed the best again from a shifted start with no symmetry, while the other places may be saddles. The buried layer began as the first, with its atom and the substrate's top one swapped. The face's smallest cell allows nothing with a longer period, such as a slightly denser or looser layer, a dislocation, a ripple, or an alloy or antiferromagnetic order within a layer, any of which could lie lower. The clean face is unreconstructed too, which favours wetting where the real one reconstructs.", "definitions": "A layer's energy is the best stack's with it less the best without it, for each atom, over the unstrained bulk metal. If the first is negative, a whole layer is lower than large islands on this bare surface, so the metal wets it in equilibrium. If it's positive, this pseudomorphic layer alone doesn't wet.", "known_errors": "This method missed our own mark against measurements. In r²SCAN+rVV10 the first layer's sign gave the observed growth in 29 of 35 pairs, and wrongly said 'wets' in 1 and 'does not wet' in 5, while guessing that metals alone are wetted gets 29. Most of the latter misses are cobalt's. Real growth needn't be in equilibrium, and no nitride or carbide was among those pairs. On twelve of their own faces, metals' layers, which should be zero, were within 0.04 eV of it (about 1% of their cohesive energies). The smallest cell can hold a layer that isn't stable. Growing a stack layer by layer can miss a lower one. ", "layers'_energies_over_the_bulk_metal_eV": {"layer 1": {"r²SCAN+rVV10": -0.17, "PBEsol": -0.14, "rev-vdW-DF2": -0.14, "RPBE": -0.16}, "layer 2": {"r²SCAN+rVV10": 0.03, "PBEsol": 0.03, "rev-vdW-DF2": 0.03, "RPBE": 0.03}, "layer 3": {"r²SCAN+rVV10": -0.02, "PBEsol": -0.01, "rev-vdW-DF2": -0.01, "RPBE": -0.02}}, "agreement_on_the_sign": {"layer 1": "all 4 methods agree", "layer 2": "too close to tell, as a value is within 0.04 eV of zero", "layer 3": "too close to tell, as a value is within 0.04 eV of zero"}, "first_layer's_change_of_the_surface_energy_J_per_m2": {"r²SCAN+rVV10": -0.41, "PBEsol": -0.36, "rev-vdW-DF2": -0.35, "RPBE": -0.4}, "first_layer's_binding_against_free_atoms_eV": {"r²SCAN+rVV10": 6.84, "PBEsol": 7.91, "rev-vdW-DF2": 7.3, "RPBE": 6.14}, "first_layer_buried_under_the_substrate's_top_layer_over_lying_on_it_eV": {"r²SCAN+rVV10": 0.17, "PBEsol": 0.14, "rev-vdW-DF2": 0.13, "RPBE": 0.16}, "free_atom's_unpaired_electrons": {"r²SCAN+rVV10": 4.0, "PBEsol": 4.0, "rev-vdW-DF2": 4.0, "RPBE": 4.0}, "bulk_metal_cohesive_energy_eV": {"r²SCAN+rVV10": 6.67, "PBEsol": 7.77, "rev-vdW-DF2": 7.16, "RPBE": 5.98}, "in_r²SCAN+rVV10": {"surface_cell_ang": [[2.731, 0.0], [1.365, 2.365]], "bulk_metal": "hcp, with a = 2.697 Å and c = 4.253 Å", "principal_strains_of_the_layers_percent": {"against its own hcp (0001)": [1.3, 1.3]}, "clean_slab": {"work_function_eV": 5.43}, "with 1 layer": {"neighbours_beneath_from_the_first_layer_up": ["3 Os at 2.59 Å, and straight above Os at a depth of 4.20 Å"], "top_layer's_other_places_over_this_one_eV": {"3 Os at 2.62 Å": 0.22}, "bader_charges_from_the_first_layer_up_e": [-0.05], "Hirshfeld_moments_from_the_first_layer_up_muB": [0.0], "top_layer's_d_band_centre_within_-10_to_8_eV_of_the_Fermi_level_eV": -1.64, "work_function_eV": 5.03, "atoms_ang": ["Os 0.000 0.000 2.000", "Os 2.731 1.577 4.155", "Os 0.000 0.000 6.293", "Os 2.731 1.576 8.471", "Os 0.000 0.000 10.614", "Os 2.731 1.576 12.756", "Os 0.000 0.000 14.932", "Os 2.731 1.577 17.080", "Ru 4.096 2.365 19.131"]}, "with 2 layers": {"neighbours_beneath_from_the_first_layer_up": ["3 Os at 2.66 Å, and straight above Os at a depth of 4.30 Å", "3 Ru at 2.57 Å, and straight above Os at a depth of 4.17 Å"], "top_layer's_other_places_over_this_one_eV": {"3 Ru at 2.60 Å": 0.21}, "bader_charges_from_the_first_layer_up_e": [0.1, -0.07], "Hirshfeld_moments_from_the_first_layer_up_muB": [0.0, 0.0], "top_layer's_d_band_centre_within_-10_to_8_eV_of_the_Fermi_level_eV": -1.53, "work_function_eV": 5.1, "atoms_ang": ["Os 0.000 0.000 2.000", "Os 2.731 1.577 4.155", "Os 0.001 0.001 6.296", "Os 2.732 1.579 8.468", "Os 0.002 0.003 10.621", "Os 2.734 1.581 12.764", "Os 0.004 0.005 14.921", "Os 2.734 1.582 17.078", "Ru 4.100 2.371 19.218", "Ru 6.831 3.948 21.252"]}, "with 3 layers": {"neighbours_beneath_from_the_first_layer_up": ["3 Os at 2.66 Å, and straight above Os at a depth of 4.29 Å", "3 Ru at 2.65 Å, and straight above Os at a depth of 4.27 Å", "3 Ru at 2.57 Å, and straight above Ru at a depth of 4.15 Å"], "top_layer's_other_places_over_this_one_eV": {"3 Ru at 2.59 Å": 0.2}, "bader_charges_from_the_first_layer_up_e": [0.03, 0.06, -0.06], "Hirshfeld_moments_from_the_first_layer_up_muB": [0.0, 0.0, 0.0], "top_layer's_d_band_centre_within_-10_to_8_eV_of_the_Fermi_level_eV": -1.55, "work_function_eV": 5.05, "atoms_ang": ["Os 0.000 0.000 2.000", "Os 2.731 1.577 4.155", "Os 0.000 0.000 6.296", "Os 2.730 1.576 8.466", "Os -0.001 -0.001 10.618", "Os 2.730 1.575 12.767", "Os -0.001 -0.002 14.922", "Os 2.729 1.574 17.068", "Ru 4.094 2.362 19.210", "Ru 6.825 3.939 21.339", "Ru 8.190 4.727 23.364"]}, "with the buried layer": {"top_atoms_ang": ["Os 2.732 1.576 12.758", "Os 0.002 -0.001 14.924", "Ru 2.733 1.575 17.069", "Os 4.098 2.364 19.126"]}}, "run_times": ["r²SCAN+rVV10 relaxation of a bulk metal in the DFT code, 2 runs (2 atoms): 18 to 21 s each on 8 vCPUs (AMD EPYC).", "r²SCAN+rVV10 relaxation of a clean slab (8 atoms): 87 s on 16 vCPUs (AMD EPYC).", "r²SCAN+rVV10 relaxation of whole layers, with the search for lower states, in the DFT code, 8 runs (9 to 11 atoms): 157 to 383 s each on 8 vCPUs (AMD EPYC).", "r²SCAN+rVV10 relaxation of whole layers from a shifted start, with no symmetry, in the DFT code, 4 runs (9 to 11 atoms): 58 to 129 s each on 8 vCPUs (AMD EPYC).", "PBEsol relaxation of a bulk metal in the DFT code, 2 runs (2 atoms): 8 to 9 s each on 8 vCPUs (AMD EPYC).", "PBEsol relaxation of a clean slab (8 atoms): 6 s on 16 vCPUs (AMD EPYC).", "PBEsol relaxation of whole layers, with the search for lower states, in the DFT code, 4 runs (9 to 11 atoms): 77 to 106 s each on 8 vCPUs (AMD EPYC).", "PBEsol relaxation of whole layers from a shifted start, with no symmetry, in the DFT code, 4 runs (9 to 11 atoms): 31 to 66 s each on 8 vCPUs (AMD EPYC, Intel Xeon).", "rev-vdW-DF2 relaxation of a bulk metal in the DFT code, 2 runs (2 atoms): 9 to 17 s each on 8 vCPUs (AMD EPYC).", "rev-vdW-DF2 relaxation of a clean slab (8 atoms): 6 s on 16 vCPUs (AMD EPYC).", "rev-vdW-DF2 relaxation of whole layers, with the search for lower states, in the DFT code, 4 runs (9 to 11 atoms): 84 to 111 s each on 8 vCPUs (AMD EPYC).", "rev-vdW-DF2 relaxation of whole layers from a shifted start, with no symmetry, in the DFT code, 4 runs (9 to 11 atoms): 39 to 61 s each on 8 vCPUs (AMD EPYC).", "RPBE relaxation of a bulk metal in the DFT code, 2 runs (2 atoms): 8 to 9 s each on 8 vCPUs (AMD EPYC).", "RPBE relaxation of a clean slab (8 atoms): 6 s on 16 vCPUs (AMD EPYC).", "RPBE relaxation of whole layers, with the search for lower states, in the DFT code, 4 runs (9 to 11 atoms): 60 to 105 s each on 8 vCPUs (AMD EPYC).", "RPBE relaxation of whole layers from a shifted start, with no symmetry, in the DFT code, 4 runs (9 to 11 atoms): 38 to 63 s each on 8 vCPUs (AMD EPYC).", "r²SCAN+rVV10 single point of a clean slab, with the search for lower states, in the DFT code (8 atoms): 70 s on 16 vCPUs (AMD EPYC).", "r²SCAN+rVV10 states of a free atom in the DFT code (1 atoms): 60 s on 8 vCPUs (AMD EPYC).", "PBEsol single point of a clean slab, with the search for lower states, in the DFT code (8 atoms): 37 s on 16 vCPUs (AMD EPYC).", "PBEsol states of a free atom in the DFT code (1 atoms): 14 s on 8 vCPUs (AMD EPYC).", "rev-vdW-DF2 single point of a clean slab, with the search for lower states, in the DFT code (8 atoms): 38 s on 16 vCPUs (AMD EPYC).", "rev-vdW-DF2 states of a free atom in the DFT code (1 atoms): 24 s on 8 vCPUs (AMD EPYC).", "RPBE single point of a clean slab, with the search for lower states, in the DFT code (8 atoms): 37 s on 16 vCPUs (AMD EPYC).", "RPBE states of a free atom in the DFT code (1 atoms): 16 s on 8 vCPUs (AMD EPYC)."]}